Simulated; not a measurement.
{"material": "perovskite TbScO₃, stress-free", "wanted": "its energy against competing phases", "series": ["perovskite AScO₃, stress-free: A changes"], "method": "Plane-wave PAW DFT in VASP 6.6.1 (a patched build, r10), at 0 K and without spin, in a neutral periodic cell, Tb₄Sc₄O₁₂. It has a cutoff of 600 eV, mostly the GW potentials, a correction for Pulay stress, and 16 k-points, moved a quarter of a step off Γ. The 4f shell of Tb is held in the core. The learned potential PET-MAD searched for distortions from 34 shaken starts, and PBEsol relaxed its lowest minimum. Each functional relaxed the atoms and the lattice itself, and went on downhill wherever a vibration at Γ was unstable, alone or with a strain, whose stiffness was taken from the learned potential. So only distortions with this cell's period were tried. Each other phase has its own search and relaxations, in a cell and on a k-mesh of its own. The ilmenite-type and 4H hexagonal cells had no test of their vibrations in DFT. HSE06's energies are for the r²SCAN+rVV10 structures, as PBEsol's on a fine k-mesh plus the hybrid's change from it on a coarse one.", "definitions": "A formula unit is that of the undoped host, TbScO₃, with its share of any added or missing atoms. Energies have no zero-point or thermal part, and no surfaces. A cell's framework is the bonds of the cations on Sc's sites, up to 1.3 times each one's mean length. The cell counts as its phase while it keeps most of the ideal framework's bonds, gains few others, and keeps roughly its shape, so it may be tilted, distorted, or rebuilt around a dopant. Coordinations are Hoppe's effective ones.", "known_errors": ["These energies have no check against measurements for such oxides.", "In four cases, finer k-meshes moved these energies by up to 1.5 meV per formula unit (6% of that difference), and HSE06's by up to 4 meV (1% of that one).", "The learned potential slightly favours polar forms. Of the first 135 cells that were searched again from another seed, two ended lower, by 1 and 4 meV per formula unit. "], "the ilmenite-type phase's energy over the perovskite one's, in meV per formula unit": {"r²SCAN+rVV10": 346.2, "PBEsol": 291.6, "LDA": 353.4, "HSE06": 236.0, "methods_agree_on_the_sign": "yes"}, "the 4H hexagonal phase's energy over the perovskite one's, in meV per formula unit": {"r²SCAN+rVV10": 556.8, "PBEsol": 487.8, "LDA": 562.3, "HSE06": 447.4, "methods_agree_on_the_sign": "yes"}, "each_phase_in_r²SCAN+rVV10": {"perovskite": {"space_group": "Pnma", "a_b_c_A": [3.938, 3.938, 3.942], "volume_per_formula_unit_A3": 61.06, "mean_bond_A_and_coordination": {"Tb": [2.338, 5.9], "Sc": [2.093, 6.0]}, "framework's_bonds": {"ideal": 24, "lost": 0, "new": 0}, "largest_shift_from_an_ideal_site_A": 0.75, "HSE06_gap_eV": 6.36}, "ilmenite-type": {"space_group": "R-3", "a_b_c_A": [5.545, 5.545, 14.687], "volume_per_formula_unit_A3": 65.18, "mean_bond_A_and_coordination": {"Tb": [2.279, 5.8], "Sc": [2.126, 5.9]}, "framework's_bonds": {"ideal": 12, "lost": 0, "new": 0}, "largest_shift_from_an_ideal_site_A": 0.13, "HSE06_gap_eV": 6.14}, "4H hexagonal": {"space_group": "P31c", "a_b_c_A": [5.541, 5.541, 9.986], "volume_per_formula_unit_A3": 66.37, "mean_bond_A_and_coordination": {"Tb": [2.303, 5.7], "Sc": [2.1, 5.7]}, "framework's_bonds": {"ideal": 24, "lost": 0, "new": 0}, "largest_shift_from_an_ideal_site_A": 1.13, "HSE06_gap_eV": 5.66}}, "run_times": ["a search with the learned potential PET-MAD, 3 runs (10 to 20 atoms): 36 to 109 s each on 16 vCPUs (AMD EPYC).", "PBEsol relaxation in VASP, 6 runs (10 to 20 atoms): 31 to 195 s each on 16 vCPUs (AMD EPYC, Intel Xeon).", "PBEsol forces on displaced atoms in VASP, 2 runs (20 atoms): 630 to 2,062 s each on 16 vCPUs (AMD EPYC).", "r²SCAN+rVV10 relaxation in VASP, 3 runs (10 to 20 atoms): 217 to 916 s each on 16 vCPUs (AMD EPYC).", "PBEsol permittivity and Born charges by perturbation theory in VASP, 2 runs (20 atoms): 559 to 843 s each on 16 vCPUs (AMD EPYC).", "r²SCAN+rVV10 forces on displaced atoms in VASP, 2 runs (20 atoms): 643 to 675 s each on 16 vCPUs (AMD EPYC).", "r²SCAN+rVV10 relaxation under constant forces in VASP (20 atoms): 609 s on 16 vCPUs (AMD EPYC).", "r²SCAN+rVV10 levels on a fine mesh in VASP (20 atoms): 221 s on 16 vCPUs (AMD EPYC).", "PBEsol relaxation under constant forces in VASP (20 atoms): 126 s on 16 vCPUs (AMD EPYC).", "PBEsol levels on a fine mesh in VASP, 4 runs (10 to 20 atoms): 51 to 224 s each on 16 vCPUs (AMD EPYC, Intel Xeon).", "LDA relaxation in VASP, 3 runs (10 to 20 atoms): 51 to 169 s each on 16 vCPUs (AMD EPYC).", "LDA forces on displaced atoms in VASP (20 atoms): 520 s on 16 vCPUs (AMD EPYC).", "LDA permittivity and Born charges by perturbation theory in VASP (20 atoms): 427 s on 16 vCPUs (AMD EPYC).", "LDA relaxation under constant forces in VASP (20 atoms): 167 s on 16 vCPUs (AMD EPYC).", "LDA levels on a fine mesh in VASP (20 atoms): 155 s on 16 vCPUs (AMD EPYC).", "HSE06 single point in VASP, 3 runs (10 to 20 atoms): 341 to 431 s each on 32 vCPUs (AMD EPYC).", "dielectric-dependent hybrid single point in VASP (20 atoms): 420 s on 32 vCPUs (AMD EPYC)."]}